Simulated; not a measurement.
{"formula": "Ba4Ga(CN2)N3", "space_group": "P2_1/c", "property": "Bader charges", "method": {"name": "r²SCAN, with Bader's analysis of the density", "program": "our DFT code", "known_error": "In our tests on over 100 crystals, our DFT code's and VASP's mean charges of an element differed by 0.01 e in the median, and by about 0.3 e at most, in perchlorates, where our DFT code's match a calculation with all the electrons."}, "notes": ["Sites are numbered by element in the order of the structure's list, and are given only where an element's atoms differ by 0.05 e or more.", "A Bader charge is not an oxidation state: in a salt it's usually smaller, and in an alloy it also counts how the atoms share the space.", "Our own script averages the atoms' charges, and gives any maximum of the density on a bond between two like atoms of a non-metal or metalloid to those atoms.", "The remaining notes are on the crystal's structure and ground state.", "The gap in r²SCAN is typically 20 to 30% too narrow, by our tests."], "values": {"mean_charges_e": {"Ba": 1.41, "Ga": 1.19, "C": 1.6, "N": -1.69}, "charges_of_unlike_sites_e": {"Ba1": 1.35, "Ba2": 1.38, "Ba3": 1.43, "Ba4": 1.49, "N1": -1.74, "N2": -1.74, "N3": -1.75, "N4": -1.61, "N5": -1.61}, "mean_basin_volumes_Å3": {"Ba": 25.6, "Ga": 13.6, "C": 6.8, "N": 18.8}}, "structure": {"cell": {"a": 14.067, "b": 7.936, "c": 7.853, "beta": 98.07}, "sites": [["Ba", "4e", 0.0362, 0.2512, 0.4946], ["Ba", "4e", 0.172, 0.5539, 0.782], ["Ba", "4e", 0.3308, 0.1645, 0.6602], ["Ba", "4e", 0.3595, 0.6781, 0.5155], ["Ga", "4e", 0.1493, 0.5209, 0.29], ["C", "4e", 0.4495, 0.0477, 0.298], ["N", "4e", 0.0143, 0.5202, 0.2675], ["N", "4e", 0.2209, 0.6474, 0.1454], ["N", "4e", 0.2231, 0.1317, 0.9455], ["N", "4e", 0.3765, 0.5017, 0.8534], ["N", "4e", 0.4836, 0.6015, 0.2712]], "relaxed_in": "r²SCAN", "starting_structure": "a guess, made by putting other elements into another crystal's structure, and relaxing or resizing it with learned potentials"}, "ground_state": {"method": "r²SCAN", "program": "our DFT code", "energy_above_hull_meV_per_atom": 0, "magnetic_order": "none"}, "run_times": {"this_property": ["Our DFT code, r²SCAN single point with Bader charges (44 atoms, 48 k-points): 39 s on 16 vCPUs (AMD EPYC)."]}}